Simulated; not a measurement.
{"series": "Reactions of SiCl(CH3)3 in the gas: insertion at Si–Cl", "what_changes": "the other molecule", "about": "These values are gathered from the members' own records, and the series may have further members that aren't given here. A pair of members is compared in the methods that have both. The methods disagree on it if two put it in opposite orders, each by more than any stated margin, and it's otherwise too close to tell if one is within that margin. Signs are counted likewise. A percentage is null where the mean size is within the margin. Agreement between methods doesn't show that they're right.", "quantities": [{"quantity": "the reaction's enthalpy at 298 K, in kJ/mol", "methods_and_checks": ["Single points in def2-TZVPD in PySCF, on ωB97X-D3(BJ) structures (or in a few cases ωB97X-V's) that the learned potential OrbMol-v2 proposed, with harmonic thermal terms. Each is one reaction of free molecules in the gas, which was listed by rule, and the pair may react faster in another way. Against measurements on small molecules, ωB97M-V missed three of our five marks. Its reaction enthalpies are off by 7 kJ/mol on average (8%) in 27 cases with no transition metal, which passed, and by 20 (24%) in 14 with one, which missed. Its 16 rates of abstraction are off threefold on average, which passed. Its 12 other rates are off twentyfold, and their changes between like cases by 106%, which missed. The worst are its only two of transition metals: Ti(NMe2)4 with NH3 is ten million times too slow, for no known reason, and Fe(CO)4 with H2, which changes spin, 20,000 times too fast. Its 20 activation energies are off by 7 kJ/mol (42%), which missed. In that order CCSD(T), which lacks that Ti case, is off by 6%, 16%, elevenfold, eightfold and 21%. Four more cases have no calculated rate. Nearly all the rates are of silanes and germanes, and none is of Mo, W, Ru, Rh or Ir, nor of an exchange between centres, a silylation, an addition to an oxo or a transfer of O."], "members": [{"member": "SiCl(CH3)3 + GeH2 → CH3Si(CH3)2GeH2Cl", "note": "Its own record has doubts.", "ωB97M-V": -124.8, "PW6B95-D3(BJ)": -133.0, "PBE0-D3(BJ)": -149.9, "r²SCAN-D4": -149.7}, {"member": "SiCl(CH3)3 + SiCl2 → CH3Si(CH3)2SiCl3", "note": "Its own record has doubts.", "ωB97M-V": -119.7, "PW6B95-D3(BJ)": -130.4, "PBE0-D3(BJ)": -148.5, "r²SCAN-D4": -145.7}, {"member": "SiCl(CH3)3 + SiF2 → CH3Si(CH3)2SiClF2", "note": "Its own record has doubts.", "ωB97M-V": -106.7, "PW6B95-D3(BJ)": -122.3, "PBE0-D3(BJ)": -139.1, "r²SCAN-D4": -142.4}, {"member": "SiCl(CH3)3 + SiH2 → CH3Si(CH3)2SiH2Cl", "note": "Its own record has doubts.", "ωB97M-V": -190.4, "PW6B95-D3(BJ)": -206.7, "PBE0-D3(BJ)": -220.8, "r²SCAN-D4": -221.8}, {"member": "SiCl(CH3)3 + SiHCl → CH3Si(CH3)2SiHCl2", "note": "Its own record has doubts.", "ωB97M-V": -161.3, "PW6B95-D3(BJ)": -174.2, "PBE0-D3(BJ)": -190.5, "r²SCAN-D4": -190.0}], "agreement": {"margin": 4.0, "all methods": {"on_each_member's_sign": {"agree": 5, "disagree": 0}, "on_each_pair's_order": {"agree": 8, "disagree": 0, "too_close_to_tell": 2}}, "PW6B95-D3(BJ) against ωB97M-V": {"on_each_member's_sign": {"agree": 5, "disagree": 0}, "on_each_pair's_order": {"agree": 9, "disagree": 0, "too_close_to_tell": 1}, "mean_difference": -12.7, "mean_absolute_difference_as_percent_of_the_mean_size": 9.1, "mean_absolute_difference_in_changes_between_members_as_percent_of_their_mean_size": 10.1}, "PBE0-D3(BJ) against ωB97M-V": {"on_each_member's_sign": {"agree": 5, "disagree": 0}, "on_each_pair's_order": {"agree": 9, "disagree": 0, "too_close_to_tell": 1}, "mean_difference": -29.2, "mean_absolute_difference_as_percent_of_the_mean_size": 20.8, "mean_absolute_difference_in_changes_between_members_as_percent_of_their_mean_size": 7.8}, "r²SCAN-D4 against ωB97M-V": {"on_each_member's_sign": {"agree": 5, "disagree": 0}, "on_each_pair's_order": {"agree": 8, "disagree": 0, "too_close_to_tell": 2}, "mean_difference": -29.3, "mean_absolute_difference_as_percent_of_the_mean_size": 20.9, "mean_absolute_difference_in_changes_between_members_as_percent_of_their_mean_size": 12.9}}}, {"quantity": "the enthalpy of the fastest path's highest saddle over the free reactants at 298 K, in kJ/mol", "methods_and_checks": ["Single points in def2-TZVPD in PySCF, on ωB97X-D3(BJ) structures (or in a few cases ωB97X-V's) that the learned potential OrbMol-v2 proposed, with harmonic thermal terms. Each is one reaction of free molecules in the gas, which was listed by rule, and the pair may react faster in another way. Against measurements on small molecules, ωB97M-V missed three of our five marks. Its reaction enthalpies are off by 7 kJ/mol on average (8%) in 27 cases with no transition metal, which passed, and by 20 (24%) in 14 with one, which missed. Its 16 rates of abstraction are off threefold on average, which passed. Its 12 other rates are off twentyfold, and their changes between like cases by 106%, which missed. The worst are its only two of transition metals: Ti(NMe2)4 with NH3 is ten million times too slow, for no known reason, and Fe(CO)4 with H2, which changes spin, 20,000 times too fast. Its 20 activation energies are off by 7 kJ/mol (42%), which missed. In that order CCSD(T), which lacks that Ti case, is off by 6%, 16%, elevenfold, eightfold and 21%. Four more cases have no calculated rate. Nearly all the rates are of silanes and germanes, and none is of Mo, W, Ru, Rh or Ir, nor of an exchange between centres, a silylation, an addition to an oxo or a transfer of O."], "members": [{"member": "SiCl(CH3)3 + GeH2 → CH3Si(CH3)2GeH2Cl", "note": "Its own record has doubts.", "ωB97M-V": 21.6, "PW6B95-D3(BJ)": 10.0, "PBE0-D3(BJ)": 0.7, "r²SCAN-D4": -3.2}, {"member": "SiCl(CH3)3 + SiCl2 → CH3Si(CH3)2SiCl3", "note": "Its own record has doubts.", "ωB97M-V": 53.1, "PW6B95-D3(BJ)": 40.6, "PBE0-D3(BJ)": 29.9, "r²SCAN-D4": 30.6}, {"member": "SiCl(CH3)3 + SiF2 → CH3Si(CH3)2SiClF2", "note": "Its own record has doubts.", "ωB97M-V": 71.5, "PW6B95-D3(BJ)": 56.7, "PBE0-D3(BJ)": 47.0, "r²SCAN-D4": 43.3}, {"member": "SiCl(CH3)3 + SiH2 → CH3Si(CH3)2SiH2Cl", "note": "Its own record has doubts.", "ωB97M-V": -5.7, "PW6B95-D3(BJ)": -21.8, "PBE0-D3(BJ)": -29.7, "r²SCAN-D4": -31.6}, {"member": "SiCl(CH3)3 + SiHCl → CH3Si(CH3)2SiHCl2", "note": "Its own record has doubts.", "ωB97M-V": 18.0, "PW6B95-D3(BJ)": 4.0, "PBE0-D3(BJ)": -5.2, "r²SCAN-D4": -6.2}], "agreement": {"margin": 4.0, "all methods": {"on_each_member's_sign": {"agree": 3, "disagree": 1, "too_close_to_tell": 1}, "on_each_pair's_order": {"agree": 9, "disagree": 0, "too_close_to_tell": 1}}, "PW6B95-D3(BJ) against ωB97M-V": {"on_each_member's_sign": {"agree": 4, "disagree": 0, "too_close_to_tell": 1}, "on_each_pair's_order": {"agree": 9, "disagree": 0, "too_close_to_tell": 1}, "mean_difference": -13.8, "mean_absolute_difference_as_percent_of_the_mean_size": 40.6, "mean_absolute_difference_in_changes_between_members_as_percent_of_their_mean_size": 6.0}, "PBE0-D3(BJ) against ωB97M-V": {"on_each_member's_sign": {"agree": 3, "disagree": 1, "too_close_to_tell": 1}, "on_each_pair's_order": {"agree": 9, "disagree": 0, "too_close_to_tell": 1}, "mean_difference": -23.2, "mean_absolute_difference_as_percent_of_the_mean_size": 68.2, "mean_absolute_difference_in_changes_between_members_as_percent_of_their_mean_size": 4.2}, "r²SCAN-D4 against ωB97M-V": {"on_each_member's_sign": {"agree": 3, "disagree": 1, "too_close_to_tell": 1}, "on_each_pair's_order": {"agree": 9, "disagree": 0, "too_close_to_tell": 1}, "mean_difference": -25.1, "mean_absolute_difference_as_percent_of_the_mean_size": 73.9, "mean_absolute_difference_in_changes_between_members_as_percent_of_their_mean_size": 6.9}}}]}